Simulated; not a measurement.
{"reaction": "MoBr4 + HCOOH → Mo(HCOO)Br3 + HBr", "what": "Protolysis in the gas: the HCOO of HCOOH takes the place of Br on Mo, and that leaves with its H.", "abbreviations": {"HCOO": "formate"}, "about": "One reaction of two uncharged molecules in the gas. The first is a precursor for atomic layer or chemical vapour deposition, a fragment of one or the product of its earlier exchanges, and the other a co-reactant, etchant, by-product or radical that it may meet. Such reactions run where doses overlap, and are only analogues of those on a surface. The reaction was listed by rule, so the same pair may react faster in another way, and its molecules may never have been made. Each is taken as a monomer, though some, such as BH3 and many of Al's, dimerise. Formulas show which atoms are joined, and no multiple bonds.", "method": {"program": "PySCF 2.15.1, in Gaussian basis sets with density fitting. Elements beyond Kr have scalar-relativistic core potentials, and lighter ones no relativity.", "search": "The learned potential OrbMol-v2 searched each molecule's shapes, conformers and spins. It sought the path from random guesses with the bonds half made, and by drawing the free molecules together, and followed each saddle down on both sides. Isomers of one complex are taken to interconvert freely.", "structures": "The lowest few forms of each molecule and the lowest path's saddles were relaxed in ωB97X-D3(BJ), in def2-TZVP with def2-SVP on C and H. So were that path's intermediates, and the reactants' complex and the deepest one where the potential binds them by over 34 kJ/mol, in one whole spin. That functional also gave the harmonic vibrations (by finite differences), the dipoles, the Mayer bond orders and the Hirshfeld charges, whose free atoms are spherical, spin-restricted Hartree–Fock ones.", "energies": "Single points on those structures in def2-TZVPD, with no counterpoise correction. ωB97M-V is the main method, and each molecule has the spin that is lowest in it. Open shells are unrestricted, and so is a singlet saddle, pair's complex or molecule with a partly filled d shell, where ωB97X-D3(BJ) finds that lower. Those states were tested for stability only in that functional, from which the others start. The d⁰ molecules of Cr, Ru and Os were tested too, unless a doubt says otherwise, but are taken as open shells only where all four functionals prefer that by 8 kJ/mol or more, since exact exchange favours it. Other singlet molecules are restricted and untested. r²SCAN has no exact exchange, and usually puts barriers too low. Spin–orbit coupling is left out, but for the levels of free O, OH and halogen atoms, which are from separate first-order PBE0 runs in our DFT code.", "CCSD(T)": "On restricted Hartree–Fock orbitals with a frozen core, in def2-TZVPP, plus MP2's change on going to def2-QZVPP. It isn't extrapolated to a complete basis. Transition metals' outer s and p shells, and the d shells of Ga to Br and In to I, are correlated in these valence bases with no counterpoise correction, which overbinds their saddles and complexes (by up to 26 kJ/mol, or 39%, in a few tests in MP2).", "thermal_terms": "Ideal gases at 1 bar, of rigid rotors with unscaled harmonic vibrations, each in one conformer. The entropy of modes under about 100 cm⁻¹ is damped by Grimme's formula. All the methods share these terms.", "rates": "Transition-state theory from the free reactants over each saddle, with Eckart's tunnelling. That is in series with their meeting, as hard spheres 5 Å across, and with the products' parting, by detailed balance with such a meeting (or for a single product, with its falling apart at kT/h). They're forward rates, in the limit of high pressure, with any complex in a steady state. An error of 10 kJ/mol changes one eightfold at 300 °C. The shared entropies' error can be tenfold too, and isn't in the spread."}, "known_errors": ["Against measurements on small molecules, ωB97M-V missed three of our five marks. Its reaction enthalpies are off by 7 kJ/mol on average (8%) in 27 cases with no transition metal, which passed, and by 20 (24%) in 14 with one, which missed. Its 16 rates of abstraction are off threefold on average, which passed. Its 12 other rates are off twentyfold, and their changes between like cases by 106%, which missed. The worst are its only two of transition metals: Ti(NMe2)4 with NH3 is ten million times too slow, for no known reason, and Fe(CO)4 with H2, which changes spin, 20,000 times too fast. Its 20 activation energies are off by 7 kJ/mol (42%), which missed. In that order CCSD(T), which lacks that Ti case, is off by 6%, 16%, elevenfold, eightfold and 21%. Four more cases have no calculated rate. Nearly all the rates are of silanes and germanes, and none is of Mo, W, Ru, Rh or Ir, nor of an exchange between centres, a silylation, an addition to an oxo or a transfer of O.", "In 47 random cases with a rate, most of them small, a separate search from other random starts gave one over ten times higher in 1 (2%), by 300,000 times, and over ten times lower in 2.", "DFT refines only the potential's lowest saddle for a stage, unless that fails. "], "molecules": {"MoBr4": {"spin": "triplet", "other_spins_over_it_kJ_mol": {"singlet, as one determinant that mixes spins (⟨S²⟩ is 1.00 in ωB97M-V), so the pure spin's gap can be twice this": {"ωB97M-V": 33.7, "PW6B95-D3(BJ)": 31.6, "PBE0-D3(BJ)": 34.6, "r²SCAN-D4": 41.5}}, "reacting_bonds": ["Mo–Br 2.36 Å, order 1.17"], "charges_e": ["Mo +0.49"], "dipole_D": 0.0, "symmetry_number": 12}, "HCOOH": {"spin": "singlet", "reacting_bonds": ["H–O 0.97 Å, order 0.95"], "dipole_D": 1.52, "symmetry_number": 1}, "Mo(HCOO)Br3": {"spin": "triplet", "other_spins_over_it_kJ_mol": {"singlet, as one determinant that mixes spins (⟨S²⟩ is 1.00 in ωB97M-V), so the pure spin's gap can be twice this": {"ωB97M-V": 35.5, "PW6B95-D3(BJ)": 33.2, "PBE0-D3(BJ)": 36.4, "r²SCAN-D4": 43.1}}, "reacting_bonds": ["Mo–O 1.99 Å, order 0.71; summed over that group's 2 donor atoms, 1.10"], "charges_e": ["Mo +0.58"], "dipole_D": 2.96, "symmetry_number": 1}, "HBr": {"spin": "singlet", "reacting_bonds": ["H–Br 1.42 Å, order 0.99"], "dipole_D": 0.95, "symmetry_number": 1}}, "reaction_enthalpy_at_298_K_kJ_mol": {"ωB97M-V": 17.0, "PW6B95-D3(BJ)": 28.3, "PBE0-D3(BJ)": 31.5, "r²SCAN-D4": 22.1, "CCSD(T)": 19.1, "range": "14.5 kJ/mol, 61% of their mean size", "signs": "agree"}, "of_which_zero_point_kJ_mol": -11.5, "reaction_entropy_at_298_K_J_mol_K": -11.1, "ωB97M-V_reaction_free_energy_at_1_bar_kJ_mol": {"100 °C": 20.8, "200 °C": 21.2, "300 °C": 21.3, "400 °C": 21.2}, "paths": [{"whole_spin": "triplet", "tries": 216, "path": "The lowest found. A lower one may exist.", "stages": [{"saddle_between": "the reactants' complex and the products' complex, by descents in DFT", "imaginary_mode_cm-1": "99i", "enthalpy_over_the_free_reactants_at_298_K_kJ_mol": {"ωB97M-V": 26.4, "PW6B95-D3(BJ)": 35.6, "PBE0-D3(BJ)": 37.4, "r²SCAN-D4": 33.0, "range": "11.0 kJ/mol, 33% of their mean size", "signs": "agree"}, "of_which_zero_point_kJ_mol": -8.2, "entropy_at_298_K_J_mol_K": -152.0, "parting": ["Mo–Br 2.78 Å, order 0.41", "H–O 2.43 Å, order 0.00"], "forming": ["Mo–O 1.97 Å, order 0.70; summed over that group's 2 donor atoms, 0.86", "H–Br 1.43 Å, order 0.93"], "charge_on_the_first_reactants_atoms_e": 0.14, "spin_on_them": 1.93, "structure_Å": "Mo 0.00 0.00 0.00; Br -0.64 -1.95 1.20; Br 0.65 1.02 2.51; Br 2.34 0.05 -0.38; Br -0.69 -0.77 -2.16; O -0.85 1.76 -0.21; C -1.97 1.92 0.45; H -2.47 2.89 0.26; O -2.40 1.07 1.22; H -0.71 0.90 2.95"}], "lowest_complexes_found": [{"what": "the reactants' complex", "enthalpy_over_the_free_reactants_at_298_K_kJ_mol": {"ωB97M-V": -61.9, "PW6B95-D3(BJ)": -53.9, "PBE0-D3(BJ)": -56.9, "r²SCAN-D4": -56.8, "range": "8.0 kJ/mol, 14% of their mean size", "signs": "agree"}, "entropy_at_298_K_J_mol_K": -146.5, "parting": ["Mo–Br 2.42 Å, order 0.99", "H–O 0.99 Å, order 0.90"], "forming": ["Mo–O 2.25 Å, order 0.26", "H–Br 2.33 Å, order 0.10"], "charge_on_the_first_reactants_atoms_e": -0.15, "spin_on_them": 1.96}]}], "rates": {"°C": [100, 200, 300, 400], "log10_rate_constant_cm3_per_molecule_and_s": {"ωB97M-V": [-18.1, -17.1, -16.4, -15.9], "PW6B95-D3(BJ)": [-19.3, -18.1, -17.2, -16.6], "PBE0-D3(BJ)": [-19.6, -18.3, -17.4, -16.7], "r²SCAN-D4": [-19.0, -17.8, -17.0, -16.4], "range": [1.5, 1.2, 1.0, 0.8]}, "ωB97M-V_log10_chance_per_collision": [-8.6, -7.7, -7.0, -6.5], "ωB97M-V_limited_at_300_°C_by": "a saddle", "ωB97M-V_tunnelling_factor_at_the_highest_saddle": [1.0, 1.0, 1.0, 1.0]}, "run_times": ["search over shapes, conformers and spins, with the learned potential OrbMol-v2, 4 runs (2 to 8 atoms): 14 to 37 s each on 4 vCPUs (AMD EPYC).", "ωB97X-D3(BJ) relaxations and vibrations, and single points in four functionals, in PySCF, 2 runs (5 to 8 atoms): 6,673 to 10,064 s each on 16 vCPUs (AMD EPYC, Intel Xeon).", "ωB97X-D3(BJ) relaxations and vibrations, and single points in four functionals, in PySCF, 2 runs (2 to 5 atoms): 10 to 63 s each on 4 vCPUs (AMD EPYC).", "search for a reaction's path, with the learned potential OrbMol-v2, 2 runs (10 atoms): 193 to 421 s each on 16 vCPUs (AMD EPYC).", "ωB97X-D3(BJ) saddle search and vibrations, and single points in four functionals, in PySCF (10 atoms): 5,804 s on 16 vCPUs (AMD EPYC).", "ωB97X-D3(BJ) relaxation of a complex, its vibrations, and single points in four functionals, in PySCF (10 atoms): 2,617 s on 16 vCPUs (AMD EPYC).", "CCSD(T) in a triple-zeta basis, and MP2 in that and a quadruple-zeta one, in PySCF, 2 runs (5 to 8 atoms): 3,244 to 11,228 s each on 32 vCPUs (AMD EPYC, Intel Xeon).", "CCSD(T) in a triple-zeta basis, and MP2 in that and a quadruple-zeta one, in PySCF, 2 runs (2 to 5 atoms): 6 to 26 s each on 4 vCPUs (AMD EPYC)."]}